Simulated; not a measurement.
{"subject": "a clean grain boundary", "material": "CoSi2 (fluorite)", "boundary": "Σ3 (110) twist boundary", "method": "Plane-wave PAW DFT in our DFT code, at 0 K, without vibrations or spin–orbit coupling. The cell is a periodic bicrystal of 126 atoms, with two equivalent boundaries about 13 Å apart. r²SCAN relaxed its atoms (to 0.01 eV/Å, from a shaken start in place of the program's test for saddles) and its third vector, with the other two held at r²SCAN's bulk lattice. The boundary's energy is the bicrystal's excess over the perfect crystal, on the same k-points in the plane. The work of separation is the energy to part one boundary into two faces in the same repeat, so it has no plastic work and no larger reconstruction. The faces are as the cut leaves them, and may keep part of the boundary. r²SCAN relaxed the faces on a coarser mesh, and their energy is on the bicrystal's. The values in PBEsol and RPBE are single points on r²SCAN's structures, scaled evenly to each method's own bulk volume. The bicrystal's mesh has 60 k-points, a Gaussian smearing of 0.15 eV is extrapolated to none, and the smooth cutoff's middle is 510 eV in r²SCAN, 450 eV in PBEsol and 450 eV in RPBE. The search for lower electronic states was on for these energies.", "search": "Potentials only proposed the structures. 429 trials, many with annealing, varied the grains' slide and the boundary's number of atoms, in repeats of up to 2 coincidence cells, at the crystal's own composition. Most ran on the learned potential NEP89, and the learned potential PET-MAD ranked the best. The first two searches, which were independent, ended on the same energy. r²SCAN relaxed 5 candidates, and this is the lowest that ended soundly, or the simplest within 0.003 J/m² plus 0.7% of it. The cut is the weakest that the potential found among 116 flat and wavy ones, with the two weakest compared in r²SCAN.", "lab_check": "Our energies of conducting compounds' boundaries have no lab check, as we found no usable measurement.", "our_tests": "These are of samples from all our crystals. Of 62 boundaries searched again, about three times as long and from other seeds, 4 fell by 3 to 5% in energy and no other by over 1%. In 30, grains 1.7 times as thick changed the energy by 1.3% on average (at most 6.5%), and the excess volume by 0.03 Å (10% of its mean). Relaxing 13 again, with no symmetry and the program's own tolerances and test for saddles, left 12 within 0.5%, while one grain of the other transformed. On six, VASP's r²SCAN was within 3% of our DFT code's in the work of separation, and in the energy within 4%, or 0.003 J/m² for a twin of 0.02.", "doubts": ["Its work of separation is an upper bound, as a larger repeat or a further search may find a weaker cut.", "Some of these results are doubtful; see the notes after them."], "geometry": {"disorientation_deg": 60.0, "lower_grain's_directions": {"x": "[1-12]", "y": "[1-1-1]"}, "r²SCAN_lattice_constants_A": [5.316, 5.316, 5.316], "in_series": ["twist on (110), at 70.5° (the twist angle)"]}, "boundary_energy_J_m2": {"r²SCAN": 0.712, "PBEsol": 0.671, "RPBE": 0.577}, "work_of_separation_J_m2": {"r²SCAN": 3.14, "PBEsol": 3.28, "RPBE": 2.46}, "agreement": "The methods agree on the sign of the boundary's energy, and span 19% of r²SCAN's value. The methods agree on the sign of the work of separation, and span 26% of r²SCAN's value.", "r²SCAN_form": {"about": "A bond joins unlike atoms within 2.88 Å, so any between like atoms go uncounted. An atom is disturbed if its nearest shells, of twelve or more atoms, lie, as a root mean square, over a tenth of the shortest bond from their places in either grain. A hole's radius is the distance from its middle to the nearest nucleus. Counts are for one boundary.", "excess_volume_A3_per_A2": 0.1, "repeat_in_coincidence_cells": 1, "repeat's_area_A2": 59.9, "the_boundary's_plane_is": "no mirror or glide plane", "disturbed_atoms_per_nm2": 43.4, "net_bonds_missing_per_nm2": 0.0, "bonds_cut_in_separation_per_nm2": 20.0, "shortest_distances_A": {"bicrystal": {"Co–Co": 2.46, "Co–Si": 2.21, "Si–Si": 2.42}, "bulk": {"Co–Co": 3.76, "Co–Si": 2.3, "Si–Si": 2.66}}, "roomiest_hole's_radius_A": {"bicrystal": 2.31, "bulk": 2.3}}, "r²SCAN_sites": {"about": "The 12 most disturbed of the boundary's unlike sites, and then the bulk's.", "columns": ["element", "height_over_the_boundary_A", "in_each_repeat", "bonds", "shortest_bond_A", "mean_bond_A", "voronoi_volume_A3", "bader_charge_e"], "rows": [["Co", 0.98, 2, 8, 2.23, 2.36, 10.7, -1.0], ["Co", 0.89, 2, 8, 2.3, 2.39, 11.3, -0.72], ["Si", 1.1, 2, 3, 2.23, 2.25, 13.5, 0.43], ["Co", 0.83, 2, 8, 2.27, 2.37, 12.3, -0.8], ["Si", 0.99, 2, 4, 2.23, 2.35, 14.5, 0.32], ["Si", 1.11, 2, 4, 2.21, 2.29, 13.8, 0.44], ["Si", 0.95, 2, 4, 2.29, 2.39, 14.1, 0.4], ["Si", 1.01, 2, 5, 2.25, 2.45, 12.9, 0.53], ["Si", 1.17, 2, 4, 2.23, 2.26, 13.1, 0.48], ["Co", 2.82, 2, 8, 2.23, 2.3, 10.5, -1.11], ["Co", 2.8, 2, 8, 2.21, 2.3, 10.6, -1.12], ["Si", 2.88, 2, 4, 2.27, 2.32, 13.4, 0.57], ["Co", "bulk", null, 8, 2.3, 2.3, 10.6, -1.16], ["Si", "bulk", null, 4, 2.3, 2.3, 13.5, 0.58]]}, "r²SCAN_other_forms": [{"repeat_in_coincidence_cells": 2, "boundary_energy_J_m2": 0.901, "excess_volume_A3_per_A2": 0.1}], "r²SCAN_structure": {"about": "The relaxed bicrystal, in Cartesian Å. One boundary lies at z = 13.39, and the other at about 0.", "cell": [[6.51, 0.0, 0.0], [0.0, 9.207, 0.0], [2.137, -1.634, 26.512]], "atoms": ["Co 1.00 6.25 0.97", "Co 5.31 3.17 1.02", "Si 3.20 2.21 1.09", "Co 3.44 9.09 1.10", "Si 1.17 8.64 1.12", "Si 5.33 5.50 1.16", "Si 5.43 0.88 1.23", "Si 1.01 3.92 1.24", "Si 3.19 6.85 1.30", "Co 2.13 3.05 2.93", "Co 6.55 0.02 2.95", "Si 2.13 5.37 2.98", "Si 6.45 2.35 2.98", "Si 4.31 3.81 2.99", "Si 6.51 6.92 2.99", "Si 2.24 0.74 3.00", "Si 4.38 8.41 3.05", "Co 4.32 6.10 3.07", "Co 1.08 6.14 4.85", "Si 3.23 2.31 4.86", "Si 1.07 3.83 4.87", "Si 5.45 0.76 4.87", "Co 5.41 3.06 4.88", "Si 1.09 8.45 4.88", "Co 3.28 0.00 4.88", "Si 5.43 5.36 4.91", "Si 3.25 6.91 4.93", "Co 2.16 3.07 6.73", "Si 2.17 0.77 6.75", "Si 2.17 5.38 6.75", "Si 6.52 6.90 6.76", "Co 6.51 0.00 6.76", "Si 6.50 2.30 6.76", "Si 4.34 3.83 6.77", "Si 4.34 8.44 6.78", "Co 4.35 6.13 6.79", "Si 3.26 2.30 8.59", "Si 1.08 3.85 8.61", "Co 3.23 0.00 8.64", "Si 5.42 0.76 8.64", "Co 1.10 6.15 8.65", "Si 1.06 8.45 8.65", "Si 5.44 5.38 8.66", "Si 3.28 6.90 8.67", "Co 5.43 3.07 8.67", "Co 2.19 3.11 10.45", "Si 2.13 0.79 10.47", "Si 4.27 8.46 10.52", "Si 2.20 5.40 10.53", "Si 6.51 2.29 10.53", "Si 6.57 6.86 10.54", "Si 4.38 3.84 10.54", "Co 6.47 -0.02 10.57", "Co 4.38 6.16 10.59", "Si 3.32 2.36 12.22", "Si 5.50 5.29 12.29", "Si 1.08 8.32 12.30", "Si 1.18 3.71 12.37", "Si 5.34 0.57 12.41", "Co 3.07 0.11 12.42", "Si 3.31 7.00 12.44", "Co 1.20 6.04 12.51", "Co 5.51 2.96 12.55", "Co 2.24 2.36 14.22", "Co 4.45 -0.72 14.28", "Si 6.56 7.53 14.34", "Co 6.32 5.21 14.37", "Si 2.08 4.75 14.38", "Si 4.42 1.62 14.40", "Si 4.33 6.21 14.49", "Si 2.24 0.03 14.50", "Si 6.56 2.97 14.56", "Co 7.63 -0.84 16.19", "Co 3.21 5.35 16.21", "Si 7.62 1.48 16.24", "Si 3.31 7.67 16.24", "Si 3.24 3.03 16.24", "Si 5.45 -0.07 16.25", "Si 7.51 6.07 16.27", "Si 5.38 4.53 16.31", "Co 5.43 2.22 16.32", "Co 2.16 2.25 18.10", "Si 6.52 7.63 18.12", "Si 2.14 4.56 18.13", "Co 4.35 -0.82 18.13", "Si 4.31 6.09 18.13", "Si 2.16 -0.06 18.14", "Co 6.48 5.33 18.15", "Si 4.32 1.47 18.17", "Si 6.50 3.03 18.18", "Si 3.24 3.02 19.99", "Co 3.23 5.32 20.00", "Si 3.24 7.63 20.01", "Si 7.59 1.49 20.01", "Co 7.58 -0.82 20.02", "Si 7.57 6.09 20.03", "Si 5.41 -0.05 20.03", "Co 5.42 2.25 20.04", "Si 5.40 4.56 20.04", "Si 2.15 4.54 21.86", "Si 4.33 6.10 21.87", "Co 2.17 2.25 21.88", "Si 6.49 7.64 21.90", "Si 4.34 1.49 21.91", "Co 4.30 -0.81 21.91", "Si 6.50 3.01 21.91", "Si 2.13 -0.06 21.92", "Co 6.49 5.32 21.94", "Co 3.22 5.36 23.71", "Si 3.27 3.04 23.72", "Si 7.64 1.51 23.77", "Si 3.20 7.64 23.79", "Si 5.41 4.54 23.79", "Si 5.34 -0.10 23.80", "Si 7.53 6.09 23.80", "Co 5.44 2.23 23.82", "Co 7.53 -0.79 23.84", "Si 2.08 4.60 25.47", "Si 6.41 7.54 25.54", "Si 4.32 1.37 25.55", "Si 4.23 5.96 25.63", "Si 6.57 2.82 25.66", "Co 2.33 2.36 25.66", "Si 2.09 0.04 25.69", "Co 4.19 -0.92 25.76", "Co 6.41 5.21 25.81"]}, "notes_on_the_results": {"doubts": ["So one of another composition may be lower."]}, "run_times": ["search for the boundary's low forms, on the learned potential NEP89 (in LAMMPS) and the learned potential PET-MAD, 2 runs: 572 to 577 s each on 16 vCPUs (AMD EPYC, Intel Xeon).", "r²SCAN relaxation of the bulk, in our DFT code (3 atoms): 19 s on 16 vCPUs (AMD EPYC).", "r²SCAN relaxation of one form of the boundary, with single points of it and of the perfect crystal, in our DFT code, 4 runs (135 to 270 atoms): 282 to 489 s each on 32 vCPUs (AMD EPYC).", "r²SCAN relaxation of one form of the boundary, with single points of it and of the perfect crystal, in our DFT code (126 atoms): 367 s on 16 vCPUs (AMD EPYC).", "r²SCAN single points of the bicrystal and the perfect crystal, in our DFT code, 2 runs (126 to 270 atoms): 1,257 to 1,729 s each on 32 vCPUs (AMD EPYC, Intel Xeon).", "search for the weakest cut, on the learned potential PET-MAD (126 atoms): 111 s on 16 vCPUs (AMD EPYC).", "r²SCAN relaxation and single point of the cleaved cell, in our DFT code, 2 runs (126 atoms): 1,065 to 1,710 s each on 32 vCPUs (AMD EPYC).", "PBEsol relaxation of the bulk, in our DFT code (3 atoms): 15 s on 16 vCPUs (AMD EPYC).", "PBEsol single points of the bicrystal and the perfect crystal, in our DFT code (126 atoms): 660 s on 16 vCPUs (AMD EPYC).", "PBEsol single point of the cleaved cell, in our DFT code (126 atoms): 147 s on 32 vCPUs (AMD EPYC).", "RPBE relaxation of the bulk, in our DFT code (3 atoms): 15 s on 16 vCPUs (AMD EPYC).", "RPBE single points of the bicrystal and the perfect crystal, in our DFT code (126 atoms): 479 s on 16 vCPUs (AMD EPYC).", "RPBE single point of the cleaved cell, in our DFT code (126 atoms): 218 s on 32 vCPUs (AMD EPYC)."]}